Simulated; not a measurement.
{"material": "Pm-3n V₃Sn(111) on Fm-3m Li₂Te(111)", "family": "metals on semiconductors and insulators", "design": {"substrate": "Li2Te", "film": "V3Sn", "fit": 1}, "method": "One abrupt interface between two stoichiometric slabs in vacuum, at 0 K, with the film strained to the substrate. Indices are on the axes of each space group's standard setting. Each crystal was relaxed beforehand in r²SCAN+rVV10 in VASP. The learned potential PET-MAD ranked its faces and endings, and with D3 chose the arrangement, and but for magnetic metals and some other magnets set the film's thinning and inner displacements and each slab's far face, which DFT holds as they are. r²SCAN+rVV10 in our DFT code (PAW, 480 eV, dipole correction) relaxed up to 6 Å on each side of the interface, and the same atoms of each slab alone, for up to three pairs of endings. The values are those of the pair with the highest work of separation less the cost of its two cuts, which is the potential's less what the bare slabs gain in DFT. Band edges are those of the unstrained bulk crystals in HSE06, plus any spin–orbit shift from r²SCAN in VASP, lined up by the atoms' potentials in each slab's middle, and followed to the interface along any field there.", "check_against_measurements": {"summary": "The barriers were compared with published measurements on 249 pairs, whatever face was measured and with a pair's two barriers related by its measured gap, and were 0.45 eV off for electrons and 0.53 for holes (root mean square), with the largest misses on wide gaps. Their differences between two substrates under one metal beat predicting none, though for electrons only narrowly without the gaps of over 5 eV, but those between two metals on one substrate didn't: they were 0.44 eV off against 0.38, though 70% of those measured at 0.2 eV or more had the right sign. The works were compared with those of 62 pairs, mostly from liquid drops on ceramics or glass and then raised by 28% (the median by which the solid metals' calculated surface energies exceed their liquids' measured surface tensions), and were 0.76 J/m² too high on average, most of all on nitrides, SiC and diamond, and their differences were worse than predicting none (1.04 against 0.54 J/m²). The dipole is unchecked. Where two metals' barriers were calculated to differ by 0.65 eV or more, the measured difference was typically a third of that, so a ranking of metals is the calculation's, and may not hold in real contacts. The 25 electron barriers that were calculated at 0.6 eV or less, with 1.5 eV or more for holes, were 0.5 eV too low on average. About a fifth of the library was added after this comparison: most of its magnets, ordered alloys and semimetals, every crystal of over 24 atoms, and those with Pr, Nd or a noble gas. Eleven electron barriers with those metals, seven of them Cr's, were then 0.77 eV off, or 0.43 without Cr on BN, which was 2.2 eV too low. Three more were stopped unfinished.", "properties": {"electron barrier": {"bar": "missed, with an error in a change of substrate of 0.63 eV, against a bar of 0.40 and 1.31 for predicting no change", "least_change_taken_as_resolved": "0.65 eV"}, "hole barrier": {"bar": "missed, with an error in a change of substrate of 0.80 eV, against a bar of 0.40 and 1.71 for predicting no change", "least_change_taken_as_resolved": "0.8 eV"}}, "failed": {"a barrier's change between two metals on one substrate": "an error of 0.44 eV, against a bar of 0.40 and 0.38 for predicting no change", "work of separation": "an error in a change of 1.04 J/m², against a bar of 0.45 and 0.54 for predicting no change"}}, "known_limit": "Against measurements of liquid metals on crystals with a gap, this method's works of separation did worse than predicting no change. They are those of ideal, clean faces, and can be many times the measured ones, above all on diamond, SiC and nitrides. Our DFT code often warns that a k-mesh, which is shifted off Γ, lacks the crystal's symmetry. For 107 bulk crystals with that warning, the HSE06 gaps were within 0.1 eV of VASP's. Its effect on the slabs is untested.", "warnings": ["Nothing tests how far the two crystals would react in time, or whether this interface could be grown. Other faces, endings or oxygen contents can give very different values."], "caution": "Some of these results are doubtful; see the notes after them.", "substrate": {"formula": "Li2Te", "space_group": "Fm-3m", "lattice_lengths_A": [6.484, 6.484, 6.484], "face": "(111)", "cells_in_the_ending": 1, "outer_planes_before_relaxing": "Li, Te at 0.9 Å, Li at 1.9 Å", "on_the_relaxed_bare_face": "each element's outermost atom lies at a depth of 0.0 Å for Li and 0.7 Å for Te", "hse06_gap_eV": 2.92, "r2scan_rvv10_gap_without_spin_orbit_coupling_eV": 2.86, "spin_orbit_coupling_included": true, "bare_ionisation_energy_eV": 4.58, "bare_electron_affinity_eV": 1.66}, "film": {"formula": "V3Sn", "space_group": "Pm-3n", "lattice_lengths_A": [4.928, 4.928, 4.928], "face": "(111)", "cells_in_the_ending": 1, "outer_planes_before_relaxing": "V₃, Sn at 0.7 Å, V₃ at 1.4 Å, Sn at 2.1 Å", "on_the_relaxed_bare_face": "each element's outermost atom lies at a depth of 0.0 Å for V and 0.3 Å for Sn", "note": "The lattice lengths are the unstrained crystal's, and the bare levels the strained film's.", "bare_work_function_eV": 4.03}, "fit": "3 cells of V₃Sn(111) on 7 of Li₂Te(111), with [11-2] along [2-31], in 127.4 Å² and 213 atoms; the film is strained by +0.5% and +0.5% in the plane and −0.5% along its normal", "values": {"electron_barrier_eV": 0.89, "hole_barrier_eV": 2.03, "work_of_separation_J_per_m2": 1.11, "shortest_distance_across_A": 2.75, "interface_dipole_eV": 1.48}, "standard_errors": {}, "definitions": {"electron_barrier_eV": "The substrate's conduction edge less the Fermi level.", "hole_barrier_eV": "The Fermi level less the substrate's valence edge.", "work_of_separation_J_per_m2": "The energy to part the interface into two relaxed slabs, with the film still strained.", "shortest_distance_across_A": "The shortest distance between an atom of the substrate and one of the film.", "interface_dipole_eV": "How far joining raises the film's levels against the substrate's, from where a common vacuum level puts them."}, "search": ["the learned potential PET-MAD, with D3's dispersion, relaxed 64 placings of 2 pairs of endings, and has a work of separation of 1.24 J/m² for this one", "Li₂Te ends, before relaxing and in one cell of its face, in Li, Te at 0.9 Å, Li at 1.9 Å", "V₃Sn ends, before relaxing and in one cell of its face, in V₃, Sn at 0.7 Å, V₃ at 1.4 Å, Sn at 2.1 Å"], "other_endings": ["in the same DFT with V₃Sn ending in Sn, V₃ at 0.7 Å, Sn at 1.4 Å, V₃ at 2.1 Å, which ranks 0.40 J/m² behind: electron barrier 1.01 eV, hole barrier 1.91 eV, dipole +1.69 eV and work of separation 0.76 J/m², with a bare work function of 4.36 eV for V₃Sn and Sn–Li nearest across (its joined cell's furthest atom, of Li, moved 1.41 Å; less sure, for a rearranged joined cell)"], "bonding": "shortest distance across 2.75 Å (V–Li, the film's atom first); contacts within 1.17 times their covalent radii and 0.7 Å of both atoms' shortest: V–Li 23.5 per nm² at 2.75–3.26 Å, V–Te 7.1 per nm² at 2.81–2.97 Å, Sn–Li 2.4 per nm² at 2.83 Å", "structure": {"cell_A": [[-2.292, 11.912, 0.0], [-9.17, -7.941, 0.0], [0.0, 0.0, 44.8]], "symbols": "Li Te Li Li Te Li Li Te Li Li Te Li Li Te Li Li Te Li Li Te Li Li Te Li Li Te Li Li Te Li Li Te Li Li Te Li Li Te Li Li Te Li Li Te Li Li Te Li Li Te Li Li Te Li Li Te Li Li Te Li Li Te Li Li Te Li Li Te Li Li Te Li Li Te Li Li Te Li Li Te Li Li Te Li Li Te Li Li Te Li Li Te Li Li Te Li Li Te Li Li Te Li Li Te Li Sn V V V Sn V V V Sn V V V Sn V V V Sn V V V Sn V V V Sn V V V Sn V V V Sn V V V Sn V V V Sn V V V Sn V V V Sn V V V Sn V V V Sn V V V Sn V V V Sn V V V Sn V V V Sn V V V Sn V V V Sn V V V Sn V V V Sn V V V Sn V V V Sn V V V Sn V V V Sn V V V", "substrate_atoms": 105, "positions_from_the_learned_potential_A": [[-4.58, -2.64, 7.28], [-6.87, -1.32, 7.95], [-9.16, 0.0, 8.91], [-6.88, -1.32, 10.76], [-9.17, 0.0, 11.7], [-4.58, -2.65, 12.63], [-9.17, 0.0, 14.5], [-4.58, -2.65, 15.44], [-6.88, -1.32, 16.38], [-4.58, -2.65, 18.25], [-6.87, -1.34, 19.13], [-9.14, -0.0, 20.04], [-6.87, -1.41, 21.83], [-6.89, -4.07, 22.84], [-5.8, -2.16, 24.45], [-6.87, 1.33, 7.28], [-9.16, 2.65, 7.95], [-11.45, 3.98, 8.91], [-9.17, 2.65, 10.76], [-9.17, -7.94, 11.7], [-6.88, 1.32, 12.63], [-9.17, -7.94, 14.5], [-6.88, 1.32, 15.44], [-9.17, 2.65, 16.38], [-6.88, 1.32, 18.25], [-9.19, 2.65, 19.13], [-0.04, 0.02, 20.05], [-9.26, 2.68, 21.83], [-9.1, 0.01, 22.81], [-6.88, 1.33, 22.91], [-2.29, 1.33, 7.28], [-4.58, 2.65, 7.95], [-6.87, 3.98, 8.91], [-4.59, 2.65, 10.76], [-6.88, 3.97, 11.7], [-2.29, 1.32, 12.63], [-6.88, 3.97, 14.5], [-2.29, 1.32, 15.44], [-4.58, 2.65, 16.38], [-2.29, 1.32, 18.25], [-4.57, 2.66, 19.13], [-6.9, 3.94, 20.03], [-4.52, 2.71, 21.83], [-4.63, 0.07, 22.81], [-2.4, 1.47, 23.77], [-4.58, 5.3, 7.28], [-6.87, 6.62, 7.95], [-6.87, -3.97, 8.91], [-6.88, 6.62, 10.76], [-6.88, -3.97, 11.7], [-4.58, 5.29, 12.63], [-6.88, -3.97, 14.5], [-4.58, 5.29, 15.44], [-6.88, 6.62, 16.38], [-4.58, 5.29, 18.25], [-6.85, 6.61, 19.25], [-6.87, -4.02, 20.04], [-6.81, 6.59, 22.15], [-6.92, 3.9, 22.81], [-4.39, 4.0, 24.46], [-9.16, 5.3, 7.28], [-9.16, -5.29, 7.95], [-2.29, 3.98, 8.91], [-9.17, -5.3, 10.76], [-2.29, 3.97, 11.7], [-9.17, 5.29, 12.63], [-2.29, 3.97, 14.5], [-9.17, 5.29, 15.44], [-9.17, -5.29, 16.38], [-9.17, 5.29, 18.25], [-9.17, -5.29, 19.15], [-2.26, 4.0, 20.05], [-9.17, -5.29, 21.93], [-0.09, 0.07, 22.84], [-9.25, 5.13, 23.77], [-9.16, -2.64, 7.28], [-2.29, 6.62, 7.95], [-4.58, 7.95, 8.91], [-2.29, 6.62, 10.76], [-4.58, 7.94, 11.7], [-9.17, -2.65, 12.63], [-4.58, 7.94, 14.5], [-9.17, -2.65, 15.44], [-2.29, 6.62, 16.38], [-9.17, -2.65, 18.25], [-2.31, 6.65, 19.25], [-4.59, 7.94, 20.17], [-2.31, 6.7, 22.15], [-2.2, 4.02, 22.84], [-8.99, -2.62, 23.77], [-2.29, 9.27, 7.28], [-2.29, -1.32, 7.95], [-4.58, 0.0, 8.91], [-2.29, -1.32, 10.76], [-4.58, 0.0, 11.7], [-2.29, 9.26, 12.63], [-4.58, 0.0, 14.5], [-2.29, 9.26, 15.44], [-2.29, -1.32, 16.38], [-2.29, 9.26, 18.25], [-2.31, -1.35, 19.25], [-4.6, 0.03, 20.04], [-2.36, -1.37, 22.14], [-4.59, 7.95, 23.28], [-10.44, 2.14, 24.45], [-6.1, -2.64, 37.52], [-1.32, 5.06, 36.49], [-1.83, 7.88, 36.5], [-8.29, -1.04, 36.5], [-4.58, 7.94, 36.14], [-3.12, 5.61, 35.35], [-9.62, 1.23, 35.35], [-3.29, 10.37, 35.35], [-9.93, -1.32, 34.37], [-5.11, 6.3, 33.93], [-3.44, -2.68, 33.94], [-2.89, 8.3, 33.94], [-6.11, -2.65, 33.21], [-9.33, 0.4, 32.42], [-8.74, -2.71, 32.42], [-2.55, 6.28, 32.42], [-4.58, 7.94, 31.79], [-2.1, 8.93, 31.08], [-7.26, -1.32, 31.09], [-4.38, -2.32, 31.09], [-9.9, -1.34, 30.38], [-3.96, 9.71, 29.76], [-3.36, 6.52, 29.76], [-6.43, 7.59, 29.77], [-6.13, -2.6, 28.98], [-1.4, 4.94, 28.32], [-1.88, 7.93, 28.27], [-8.25, -1.01, 28.19], [-4.59, 7.94, 27.87], [-3.44, 5.64, 26.87], [-9.49, 1.3, 26.9], [-3.17, 10.09, 26.88], [-10.02, -1.41, 26.12], [-5.28, 6.61, 25.64], [-5.39, 9.22, 25.65], [-3.09, 8.0, 25.65], [-3.81, 3.98, 37.52], [-8.2, 3.73, 36.49], [-6.41, -5.35, 36.5], [-6.0, 5.58, 36.5], [-9.16, -5.3, 36.14], [-10.0, 4.29, 35.35], [-5.03, -4.06, 35.35], [-7.87, -2.87, 35.35], [-7.64, 5.3, 34.37], [-0.53, 1.01, 33.93], [-1.15, 3.94, 33.94], [-7.47, -4.94, 33.94], [-3.82, 3.97, 33.21], [-7.03, 7.02, 32.42], [-6.45, 3.91, 32.42], [-9.43, 4.96, 32.42], [-9.16, -5.29, 31.79], [-6.69, -4.31, 31.08], [-4.97, 5.3, 31.09], [-2.09, 4.3, 31.09], [-7.67, 5.27, 30.38], [-8.59, -3.64, 29.68], [-8.02, -6.61, 29.68], [-1.72, 2.32, 29.68], [-3.84, 3.93, 28.97], [-8.21, 3.69, 28.19], [-6.48, -5.22, 28.31], [-5.95, 5.61, 28.27], [-9.16, -5.29, 27.57], [-10.2, 4.3, 26.74], [-4.87, -3.82, 26.87], [-7.79, -3.04, 26.74], [-7.68, 5.42, 26.11], [-0.31, 0.7, 25.64], [-1.53, 3.89, 25.63], [-7.33, -4.59, 25.63], [-10.69, 2.65, 37.52], [-3.61, -1.56, 36.49], [-4.12, 1.27, 36.5], [-1.42, 0.28, 36.5], [-6.87, 1.32, 36.14], [-5.42, -1.0, 35.35], [-2.74, 2.55, 35.35], [-5.58, 3.75, 35.35], [-3.05, 0.0, 34.37], [-7.41, -0.32, 33.93], [-8.03, 2.61, 33.94], [-5.18, 1.68, 33.94], [-10.69, 2.65, 33.21], [-2.45, 1.72, 32.42], [-1.87, -1.38, 32.42], [-4.84, -0.34, 32.42], [-6.87, 1.32, 31.79], [-4.39, 2.31, 31.08], [-0.39, 0.01, 31.09], [-8.96, 2.98, 31.09], [-3.06, 0.03, 30.38], [-6.31, 3.02, 29.7], [-5.68, -0.01, 29.7], [-8.63, 0.96, 29.7], [-10.65, 2.65, 28.98], [-3.62, -1.62, 28.27], [-4.16, 1.31, 28.19], [-1.28, 0.29, 28.31], [-6.87, 1.33, 27.69], [-5.54, -0.92, 26.9], [-2.63, 2.72, 26.74], [-5.61, 3.61, 26.9], [-2.94, -0.02, 26.11], [-7.77, 0.19, 25.4], [-7.42, 2.67, 25.4], [-5.45, 1.11, 25.4]], "relaxed_positions_A": [[-4.58, -2.64, 7.28], [-6.87, -1.32, 7.95], [-9.16, 0.0, 8.91], [-6.88, -1.32, 10.76], [-9.17, 0.0, 11.7], [-4.58, -2.65, 12.63], [-9.17, 0.0, 14.5], [-4.58, -2.65, 15.44], [-6.88, -1.32, 16.38], [-4.58, -2.65, 18.25], [-6.87, -1.34, 19.12], [-9.14, -0.01, 20.04], [-6.85, -1.38, 21.82], [-6.9, -4.03, 22.86], [-5.77, -2.09, 24.45], [-6.87, 1.33, 7.28], [-9.16, 2.65, 7.95], [-11.45, 3.98, 8.91], [-9.17, 2.65, 10.76], [-9.17, -7.94, 11.7], [-6.88, 1.32, 12.63], [-9.17, -7.94, 14.5], [-6.88, 1.32, 15.44], [-9.17, 2.65, 16.38], [-6.88, 1.32, 18.25], [-9.19, 2.65, 19.12], [-0.03, 0.02, 20.07], [-9.24, 2.66, 21.82], [-9.08, -0.01, 22.81], [-6.88, 1.33, 23.03], [-2.29, 1.33, 7.28], [-4.58, 2.65, 7.95], [-6.87, 3.98, 8.91], [-4.59, 2.65, 10.76], [-6.88, 3.97, 11.7], [-2.29, 1.32, 12.63], [-6.88, 3.97, 14.5], [-2.29, 1.32, 15.44], [-4.58, 2.65, 16.38], [-2.29, 1.32, 18.25], [-4.57, 2.67, 19.12], [-6.9, 3.94, 20.04], [-4.54, 2.7, 21.82], [-4.62, 0.09, 22.81], [-2.4, 1.44, 23.81], [-4.58, 5.3, 7.28], [-6.87, 6.62, 7.95], [-6.87, -3.97, 8.91], [-6.88, 6.62, 10.76], [-6.88, -3.97, 11.7], [-4.58, 5.29, 12.63], [-6.88, -3.97, 14.5], [-4.58, 5.29, 15.44], [-6.88, 6.62, 16.38], [-4.58, 5.29, 18.25], [-6.85, 6.62, 19.24], [-6.88, -4.01, 20.07], [-6.83, 6.6, 22.19], [-6.94, 3.9, 22.8], [-4.47, 3.99, 24.45], [-9.16, 5.3, 7.28], [-9.16, -5.29, 7.95], [-2.29, 3.98, 8.91], [-9.17, -5.3, 10.76], [-2.29, 3.97, 11.7], [-9.17, 5.29, 12.63], [-2.29, 3.97, 14.5], [-9.17, 5.29, 15.44], [-9.17, -5.29, 16.38], [-9.17, 5.29, 18.25], [-9.17, -5.29, 19.15], [-2.26, 3.99, 20.07], [-9.17, -5.29, 21.96], [-0.04, 0.05, 22.86], [-9.21, 5.14, 23.81], [-9.16, -2.64, 7.28], [-2.29, 6.62, 7.95], [-4.58, 7.95, 8.91], [-2.29, 6.62, 10.76], [-4.58, 7.94, 11.7], [-9.17, -2.65, 12.63], [-4.58, 7.94, 14.5], [-9.17, -2.65, 15.44], [-2.29, 6.62, 16.38], [-9.17, -2.65, 18.25], [-2.3, 6.64, 19.24], [-4.59, 7.94, 20.17], [-2.3, 6.67, 22.19], [-2.23, 3.99, 22.86], [-9.02, -2.61, 23.81], [-2.29, 9.27, 7.28], [-2.29, -1.32, 7.95], [-4.58, 0.0, 8.91], [-2.29, -1.32, 10.76], [-4.58, 0.0, 11.7], [-2.29, 9.26, 12.63], [-4.58, 0.0, 14.5], [-2.29, 9.26, 15.44], [-2.29, -1.32, 16.38], [-2.29, 9.26, 18.25], [-2.3, -1.34, 19.24], [-4.6, 0.03, 20.04], [-2.33, -1.35, 22.18], [-4.58, 7.94, 23.3], [-10.38, 2.08, 24.45], [-6.1, -2.64, 37.57], [-1.32, 5.06, 36.54], [-1.83, 7.88, 36.55], [-8.3, -1.04, 36.55], [-4.58, 7.94, 36.19], [-3.13, 5.61, 35.4], [-9.62, 1.23, 35.41], [-3.29, 10.37, 35.41], [-9.93, -1.32, 34.42], [-5.12, 6.3, 33.99], [-3.45, -2.68, 33.99], [-2.89, 8.3, 33.99], [-6.11, -2.65, 33.27], [-9.33, 0.4, 32.47], [-8.75, -2.71, 32.48], [-2.56, 6.28, 32.48], [-4.58, 7.94, 31.85], [-2.1, 8.93, 31.14], [-7.27, -1.32, 31.14], [-4.38, -2.32, 31.14], [-9.9, -1.34, 30.42], [-3.98, 9.71, 29.79], [-3.36, 6.53, 29.79], [-6.42, 7.58, 29.79], [-6.1, -2.6, 29.03], [-1.41, 4.91, 28.39], [-1.9, 7.91, 28.32], [-8.21, -1.02, 28.23], [-4.59, 7.94, 27.89], [-3.46, 5.66, 26.91], [-9.46, 1.3, 26.93], [-3.17, 10.06, 26.91], [-10.02, -1.44, 26.19], [-5.3, 6.62, 25.67], [-5.37, 9.23, 25.67], [-3.08, 7.98, 25.67], [-3.81, 3.98, 37.57], [-8.2, 3.73, 36.54], [-6.42, -5.35, 36.55], [-6.0, 5.58, 36.55], [-9.17, -5.3, 36.19], [-10.01, 4.29, 35.4], [-5.04, -4.06, 35.41], [-7.88, -2.87, 35.41], [-7.64, 5.3, 34.42], [-0.53, 1.0, 33.99], [-1.15, 3.94, 33.99], [-7.48, -4.94, 33.99], [-3.82, 3.97, 33.27], [-7.04, 7.02, 32.47], [-6.45, 3.91, 32.48], [-9.43, 4.96, 32.48], [-9.17, -5.29, 31.85], [-6.69, -4.31, 31.14], [-4.98, 5.3, 31.14], [-2.09, 4.3, 31.14], [-7.68, 5.27, 30.42], [-8.57, -3.65, 29.69], [-8.04, -6.64, 29.69], [-1.73, 2.35, 29.69], [-3.87, 3.96, 29.03], [-8.24, 3.65, 28.22], [-6.5, -5.2, 28.39], [-5.96, 5.63, 28.33], [-9.17, -5.29, 27.58], [-10.23, 4.27, 26.79], [-4.83, -3.8, 26.91], [-7.74, -3.05, 26.78], [-7.69, 5.43, 26.19], [-0.26, 0.62, 25.66], [-1.62, 3.89, 25.66], [-7.28, -4.52, 25.66], [-10.69, 2.65, 37.57], [-3.61, -1.56, 36.54], [-4.12, 1.27, 36.55], [-1.42, 0.28, 36.55], [-6.87, 1.32, 36.19], [-5.42, -1.0, 35.4], [-2.74, 2.55, 35.41], [-5.58, 3.75, 35.41], [-3.05, 0.0, 34.42], [-7.41, -0.32, 33.99], [-8.03, 2.61, 33.99], [-5.18, 1.68, 33.99], [-10.7, 2.65, 33.27], [-2.45, 1.72, 32.47], [-1.87, -1.38, 32.48], [-4.85, -0.34, 32.48], [-6.88, 1.32, 31.85], [-4.4, 2.31, 31.14], [-0.39, 0.01, 31.14], [-8.97, 2.98, 31.14], [-3.06, 0.04, 30.42], [-6.32, 3.02, 29.72], [-5.68, -0.01, 29.72], [-8.62, 0.96, 29.71], [-10.66, 2.62, 29.03], [-3.61, -1.62, 28.32], [-4.18, 1.34, 28.23], [-1.25, 0.29, 28.39], [-6.87, 1.33, 27.74], [-5.55, -0.9, 26.93], [-2.65, 2.77, 26.78], [-5.6, 3.58, 26.92], [-2.91, -0.02, 26.19], [-7.81, 0.16, 25.49], [-7.41, 2.72, 25.49], [-5.4, 1.1, 25.49]], "largest_force_eV_per_A": 0.072}, "notes_on_the_results": {"warnings": ["The joined cell has rearranged, moving an atom of Li in Li₂Te by 1.4 Å, and another search could end elsewhere."]}, "run_times": ["structure search with the learned potential PET-MAD and D3 (213 atoms): 651 s on 16 vCPUs (AMD EPYC).", "r²SCAN+rVV10 potentials and edges of a bulk crystal in our DFT code (3 atoms): 5 s on 16 vCPUs (AMD EPYC).", "HSE06 band edges of a bulk crystal in our DFT code (3 atoms): 6 s on 16 vCPUs (Intel Xeon).", "r²SCAN+rVV10 relaxation of a slab in our DFT code, 5 runs (105 to 213 atoms): 24 to 1,219 s each on 16 vCPUs (AMD EPYC).", "r²SCAN+rVV10 single point of a slab in our DFT code, 2 runs (213 atoms): 464 to 564 s each on 60 vCPUs (AMD EPYC, Intel Xeon).", "r²SCAN+rVV10 single point of a slab in our DFT code, 3 runs (105 to 108 atoms): 101 to 256 s each on 16 vCPUs (AMD EPYC)."]}